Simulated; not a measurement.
{"property": "nucleation of a metal on a surface: a small cluster, flat against heaped", "metal": "Au", "atoms": 2, "substrate": "monolayer WS₂", "series": ["Au clusters on monolayer WS₂, by the number of atoms", "Clusters of 2 atoms on monolayer WS₂, by the metal", "Clusters of 2 Au atoms, by the substrate"], "slab": "It's one free-standing layer. Its cell has 48 atoms.", "method": "Plane-wave PAW DFT in our DFT code, with a dipole correction, a 2×2 k-mesh and 0.03 eV of Gaussian smearing, from which the energies are extrapolated to none. r²SCAN+rVV10 (cutoff 450 eV) chose the structures. PBEsol (420 eV) and rev-vdW-DF2 (420 eV) relaxed those again wherever they give a value, with no wider search. Each of these has its own lattice constant. HSE06+D3(BJ) (420 eV) gives single points on r²SCAN+rVV10's structures. In our DFT code each final energy had a search for lower electronic states with collinear spins, which doesn't try every magnetic order. There is no spin–orbit, zero-point or thermal term, and no vibrations were calculated. The free atom is in each method's lowest state, which needn't be the real atom's.", "search": "The learned potentials PET-MAD-S v1.6.0 and PET-OMat-S v1.0.0 (with D3) and a third one relaxed 350 random, grown and altered starts, and any that split or came within 4.3 Å of its periodic image was dropped. r²SCAN+rVV10 at 450 eV on a 1×1 k-mesh shifted off Γ began to relax 4 of their low structures, and went on with 3, of which 3 had the full settings. A potential also chose some of the relaxations' steps, but every structure here ends on DFT's own forces (at most 0.06 eV/Å, or 0.08 in the other relaxed methods).", "definitions": "A cluster is heaped if an atom sits on top of others, or stands over 1.2 Å above one and clearly further from the slab, so an upright one counts. Any other is called flat, and can be tilted, puckered or even three-dimensional. Either may be a saddle. One under which a bond of the slab has parted counts apart, as reacted. Reactions, alloying and defects weren't searched for. But for their difference, the energies are of the lower of flat and heaped, and a positive binding is a gain.", "known_errors": "This method missed our own marks against measurements. In r²SCAN+rVV10, dimers' binding on metals had a median error of 47% (0.09 eV; always guessing the measured median gives 34%), too strong in 6 of 14, with the right sign in 10 of 11 changes over 0.1 eV. Lone atoms' binding, nearly all on metals, had a median error of 26% (0.53 eV; always guessing the measured median gives 15%), too strong in 21 of 26, with the right sign in 48 of 62 changes over 0.1 eV. Whether the flat cluster of six is the lower gave the observed wetting in 50 of 59 pairs, and wrongly said 'wets' in 9 and 'does not wet' in 0, while guessing that metals alone are wetted gets 50. No nitride, silica or passivated face was among these. A search of twice the effort from another seed, on 25 random pairs of this sort, ended over 0.1 eV lower for 8 of 129 structures and as much higher for 1 (by at most 1.2 eV, or 11% of that one's binding against free atoms). It found 6 forms that the first hadn't, and missed 3. With a denser mesh (and a metal one layer thicker) or a wider sheet, the binding per atom of 12 clusters of four against free atoms moved by at most 0.09 eV (2%). Heaped less flat moved by at most 0.11 eV (10% of its mean size), but for one case whose new search missed the lowest heap, by 2.0 eV.", "energies_eV": {"heaped less flat, for the whole cluster (positive if flat is lower)": {"r²SCAN+rVV10": -0.67, "PBEsol": -0.68, "HSE06+D3(BJ)": -0.54}, "binding per atom, against lone adatoms": {"r²SCAN+rVV10": 1.01, "PBEsol": 1.08, "rev-vdW-DF2": 1.0, "HSE06+D3(BJ)": 0.96}, "binding of the last atom, against a lone adatom": {"r²SCAN+rVV10": 2.02, "PBEsol": 2.17, "rev-vdW-DF2": 2.0, "HSE06+D3(BJ)": 1.92}, "energy per atom over the bulk metal": {"r²SCAN+rVV10": 1.84, "PBEsol": 1.74, "rev-vdW-DF2": 1.55}, "binding per atom, against free atoms": {"r²SCAN+rVV10": 1.98, "PBEsol": 1.99, "rev-vdW-DF2": 1.82, "HSE06+D3(BJ)": 1.85}}, "agreement_on_the_sign": {"heaped less flat, for the whole cluster (positive if flat is lower)": "all 3 methods agree", "binding per atom, against lone adatoms": "all 4 methods agree"}, "changes_of_form": ["In rev-vdW-DF2 the flat cluster became heaped."], "structures_in_r²SCAN+rVV10": {"surface_cell_ang": [[12.68, 0.0], [6.34, 10.98]], "flat": {"shape": "a line", "raised_atoms": 0, "distances_between_neighbours_ang": [2.53], "each_atom's_nearest_in_the_slab_ang": ["S 2.51", "S 2.49"], "heights_over_the_clean_slab's_highest_atom_but_H_ang": [2.46, 2.44], "largest_move_of_a_slab_atom_but_H_ang": 0.04, "bader_charge_e": 0.0, "atoms'_Hirshfeld_moments_muB": [0.0, 0.0], "moment_of_the_cell_muB": 0.0, "highest_filled_and_lowest_empty_level_on_the_mesh_from_the_vacuum_eV": [-5.57, -4.27], "binding_within_the_cluster_lifted_off_and_frozen_eV": 2.45, "binding_of_that_frozen_cluster_to_the_slab_eV": 0.83, "distance_to_its_periodic_image_ang": 10.1, "atoms_from_its_middle_ang": ["Au -0.64 -1.09 0.01", "Au 0.64 1.09 -0.01"], "nearest_slab_atoms_ang": ["S 1.17 1.22 -2.44", "S -0.45 -1.60 -2.44"]}, "heaped": {"shape": "a line", "raised_atoms": 1, "distances_between_neighbours_ang": [2.48], "each_atom's_nearest_in_the_slab_ang": ["S 4.74", "S 2.26"], "heights_over_the_clean_slab's_highest_atom_but_H_ang": [4.7, 2.22], "largest_move_of_a_slab_atom_but_H_ang": 0.04, "bader_charge_e": -0.12, "atoms'_Hirshfeld_moments_muB": [0.0, 0.0], "moment_of_the_cell_muB": 0.0, "highest_filled_and_lowest_empty_level_on_the_mesh_from_the_vacuum_eV": [-6.09, -4.16], "binding_within_the_cluster_lifted_off_and_frozen_eV": 2.47, "binding_of_that_frozen_cluster_to_the_slab_eV": 1.48, "distance_to_its_periodic_image_ang": 12.7, "atoms_from_its_middle_ang": ["Au 0.01 -0.01 1.24", "Au -0.01 0.01 -1.24"], "nearest_slab_atoms_ang": ["S -0.02 0.02 -3.50"]}}, "states_in_HSE06+D3(BJ)": {"flat": {"moment_of_the_cell_muB": 0.0, "highest_filled_and_lowest_empty_level_on_the_mesh_from_the_vacuum_eV": [-5.66, -3.95]}, "heaped": {"moment_of_the_cell_muB": 0.0, "highest_filled_and_lowest_empty_level_on_the_mesh_from_the_vacuum_eV": [-6.33, -3.95]}, "clean slab": {"band_edges_from_the_vacuum_on_a_3x3_mesh_through_Gamma_eV": [-6.12, -3.79]}, "D3's_part_of_heaped_less_flat_which_can_jump_with_coordination_eV": 0.31}, "lone_adatom": {"binding_against_the_free_atom_eV": {"r²SCAN+rVV10": 0.96, "PBEsol": 0.91, "rev-vdW-DF2": 0.83, "HSE06+D3(BJ)": 0.89}, "in_r²SCAN+rVV10": {"each_atom's_nearest_in_the_slab_ang": ["S 2.32"], "heights_over_the_clean_slab's_highest_atom_but_H_ang": [2.29], "largest_move_of_a_slab_atom_but_H_ang": 0.03, "bader_charge_e": -0.08, "atoms'_Hirshfeld_moments_muB": [0.7], "moment_of_the_cell_muB": 1.0, "highest_filled_and_lowest_empty_level_on_the_mesh_from_the_vacuum_eV": [-5.26, -4.42]}}, "free_atom's_unpaired_electrons": {"r²SCAN+rVV10": 1.0, "PBEsol": 1.0, "rev-vdW-DF2": 1.0, "HSE06+D3(BJ)": 1.0, "r²SCAN+rVV10 in VASP": 1.0}, "bulk_metal_cohesive_energy_eV": {"r²SCAN+rVV10": 3.82, "PBEsol": 3.73, "rev-vdW-DF2": 3.37}, "clean_slab_in_r²SCAN+rVV10": {"band_edges_from_the_vacuum_on_a_3x3_mesh_through_Gamma_eV": [-5.95, -3.98]}, "run_times": ["relaxations with a learned potential, and not DFT, 4 runs (49 to 50 atoms): 2 to 8 s each on one shared H100.", "search for a cluster's structures on the learned potential PET-MAD-S v1.6.0, 2 runs (49 to 50 atoms): 73 to 155 s each on 8 vCPUs (AMD EPYC, Intel Xeon).", "search for a cluster's structures on the learned potential PET-OMat-S v1.0.0, 2 runs (49 to 50 atoms): 78 to 127 s each on 8 vCPUs (AMD EPYC, Intel Xeon).", "r²SCAN+rVV10 points of a first look at a cluster (first steps chosen on PET-MAD-S v1.6.0, corrected to them), in our DFT code, 2 runs (49 to 50 atoms): 64 to 239 s each on 8 vCPUs (AMD EPYC, Intel Xeon).", "r²SCAN+rVV10 points of a first look at a cluster (first steps chosen on PET-OMat-S v1.0.0, corrected to them), in our DFT code, 5 runs (49 to 50 atoms): 62 to 251 s each on 8 vCPUs (AMD EPYC, Intel Xeon).", "r²SCAN+rVV10 points of a first look at a cluster, in our DFT code, 3 runs (49 to 50 atoms): 56 to 301 s each on 8 vCPUs (AMD EPYC, Intel Xeon).", "r²SCAN+rVV10 points that relax a cluster (first steps chosen on PET-MAD-S v1.6.0, corrected to them), in our DFT code (50 atoms): 113 s on 8 vCPUs (AMD EPYC).", "r²SCAN+rVV10 points that relax a cluster (first steps chosen on PET-OMat-S v1.0.0, corrected to them), in our DFT code, 3 runs (49 to 50 atoms): 25 to 307 s each on 8 vCPUs (AMD EPYC, Intel Xeon).", "r²SCAN+rVV10 points that relax a cluster, with the search for lower states (first steps chosen on PET-OMat-S v1.0.0, corrected to them), in our DFT code, 3 runs (49 to 50 atoms): 201 to 357 s each on 16 vCPUs (Intel Xeon).", "r²SCAN+rVV10 points that relax a cluster, with the search for lower states (first steps chosen on PET-MAD-S v1.6.0, corrected to them), in our DFT code (50 atoms): 435 s on 16 vCPUs (Intel Xeon).", "PBEsol points that relax a cluster, with the search for lower states (first steps chosen on PET-OMat-S v1.0.0, corrected to them), in our DFT code, 2 runs (50 atoms): 46 to 50 s each on 16 vCPUs (AMD EPYC).", "rev-vdW-DF2 points that relax a cluster, with the search for lower states (first steps chosen on PET-OMat-S v1.0.0, corrected to them), in our DFT code, 2 runs (50 atoms): 155 to 287 s each on 16 vCPUs (AMD EPYC 9755, Intel Xeon).", "HSE06+D3(BJ) single point of a cluster on its slab, with the search for lower states, in our DFT code, 3 runs (49 to 50 atoms): 647 to 1,045 s each on 32 vCPUs (AMD EPYC, Intel Xeon).", "r²SCAN+rVV10 single points of a cluster lifted off its slab, with the search for lower states, in our DFT code, 2 runs (2 atoms): 59 to 86 s each on 8 vCPUs (Intel Xeon).", "r²SCAN+rVV10 scan of a sheet's lattice constant in our DFT code (3 atoms): 13 s on 8 vCPUs (AMD EPYC).", "r²SCAN+rVV10 relaxation of a clean slab in our DFT code (48 atoms): 75 s on 16 vCPUs (AMD EPYC).", "test of whether clusters break a slab's bonds, on the learned potential PET-MAD-S v1.6.0 (52 atoms): 110 s on 4 vCPUs (AMD EPYC).", "test of whether clusters break a slab's bonds, on the learned potential PET-OMat-S v1.0.0 (52 atoms): 97 s on 4 vCPUs (AMD EPYC).", "r²SCAN+rVV10 points that relax a cluster, in our DFT code (49 atoms): 27 s on 8 vCPUs (AMD EPYC).", "r²SCAN+rVV10 points that relax a cluster, with the search for lower states, in our DFT code (49 atoms): 123 s on 16 vCPUs (AMD EPYC).", "PBEsol scan of a sheet's lattice constant in our DFT code (3 atoms): 12 s on 8 vCPUs (AMD EPYC).", "PBEsol relaxation of a clean slab in our DFT code, 2 runs (48 atoms): 8 to 68 s each on 16 vCPUs (AMD EPYC).", "PBEsol points that relax a cluster, with the search for lower states, in our DFT code (49 atoms): 98 s on 16 vCPUs (Intel Xeon).", "rev-vdW-DF2 scan of a sheet's lattice constant in our DFT code (3 atoms): 23 s on 8 vCPUs (AMD EPYC).", "rev-vdW-DF2 relaxation of a clean slab in our DFT code, 2 runs (48 atoms): 11 to 86 s each on 16 vCPUs (AMD EPYC, Intel Xeon).", "rev-vdW-DF2 points that relax a cluster, with the search for lower states, in our DFT code (49 atoms): 116 s on 16 vCPUs (AMD EPYC).", "r²SCAN+rVV10 single point of a clean slab, with the search for lower states, in our DFT code (48 atoms): 66 s on 16 vCPUs (AMD EPYC).", "r²SCAN+rVV10 states of a free atom in our DFT code (1 atoms): 21 s on 8 vCPUs (AMD EPYC).", "r²SCAN+rVV10 relaxation of a bulk metal in our DFT code (1 atoms): 8 s on 8 vCPUs (AMD EPYC).", "r²SCAN+rVV10 single point of a clean slab, for its band edges, in our DFT code (48 atoms): 8 s on one H200.", "PBEsol single point of a clean slab, with the search for lower states, in our DFT code (48 atoms): 32 s on 16 vCPUs (AMD EPYC).", "PBEsol states of a free atom in our DFT code (1 atoms): 10 s on 8 vCPUs (AMD EPYC).", "PBEsol relaxation of a bulk metal in our DFT code (1 atoms): 7 s on 8 vCPUs (AMD EPYC).", "rev-vdW-DF2 single point of a clean slab, with the search for lower states, in our DFT code (48 atoms): 40 s on 16 vCPUs (AMD EPYC).", "rev-vdW-DF2 states of a free atom in our DFT code (1 atoms): 17 s on 8 vCPUs (AMD EPYC).", "rev-vdW-DF2 relaxation of a bulk metal in our DFT code (1 atoms): 7 s on 8 vCPUs (AMD EPYC).", "HSE06+D3(BJ) single point of a clean slab, with the search for lower states, in our DFT code (48 atoms): 23 s on one H200.", "HSE06+D3(BJ) states of a free atom in our DFT code (1 atoms): 19 s on 8 vCPUs (AMD EPYC).", "HSE06+D3(BJ) single point of a clean slab, for its band edges, in our DFT code (48 atoms): 8 s on one H200."]}